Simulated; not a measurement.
{"solid": "C", "about": "An element, for the thermochemistry of conductors' atomic layer deposition. It was relaxed from a database's structure, with no shaking. No other forms were searched, so this needn't be the lowest or the usual one.", "method": "Plane-wave PAW DFT, with no Hubbard U or spin–orbit coupling. rev-vdW-DF2 made the structures, and the other functionals are single points on those. Each energy had a search for lower electronic states, and is extrapolated to no smearing. optB88-vdW is close kin to rev-vdW-DF2, so their agreement shows little, and RPBE has no dispersion, which leaves layered and molecular crystals strained or unbound. Every functional's thermal terms come from rev-vdW-DF2's harmonic phonons (by phonopy), at a fixed volume, with no electronic, magnetic or configurational entropy. Melting, sublimation and other changes of phase are ignored.", "in_rev-vdW-DF2": {"space_group": "P6_3/mmc (194)", "volume_in_Å³_an_atom": 8.79, "shortest_distances_in_Å": {"C–C": 1.423}, "structure": {"cell": {"a_Å": 2.464, "b_Å": 2.464, "c_Å": 6.683, "alpha": 90.0, "beta": 90.0, "gamma": 120.0}, "fractional_positions": "C 0.0000 0.0000 0.2500; C 0.0000 0.0000 0.7500; C 0.3333 0.6667 0.2500; C 0.6667 0.3333 0.7500"}, "phonons": {"atoms_in_the_supercell": 112, "highest_in_cm⁻¹_with_no_LO–TO_splitting": 1600, "zero_point_energy_in_eV_an_atom": 0.17, "entropy_at_298_K_in_J/K_a_mole_of_formula_units": 5.8}}, "Kohn–Sham_gap_in_eV_on_the_k-mesh,_which_can_miss_the_band_edges_or_a_crossing": {"rev-vdW-DF2": 0.42, "r²SCAN+rVV10": 0.45, "optB88-vdW": 0.42, "RPBE": 0.42}, "relaxed_in_each_other_functional": {"r²SCAN+rVV10": {"volume_changes_by_percent": -0.8}, "optB88-vdW": {"volume_changes_by_percent": 0.6}, "RPBE": {"volume_changes_by_percent": 48.3}}, "run_times": ["rev-vdW-DF2 relaxation of a crystal (4 atoms): 4 s on 16 vCPUs (AMD EPYC).", "rev-vdW-DF2 single point, with a search for lower electronic states (4 atoms): 7 s on 16 vCPUs (AMD EPYC).", "r²SCAN+rVV10 single point, with a search for lower electronic states (4 atoms): 11 s on 16 vCPUs (AMD EPYC).", "optB88-vdW single point, with a search for lower electronic states (4 atoms): 11 s on 16 vCPUs (AMD EPYC).", "RPBE single point, with a search for lower electronic states (4 atoms): 9 s on 16 vCPUs (AMD EPYC).", "rev-vdW-DF2 forces for phonopy's finite displacements, in the DFT code (112 atoms): 318 s on 16 vCPUs (AMD EPYC).", "r²SCAN+rVV10 relaxation of a crystal (4 atoms): 5 s on 16 vCPUs (AMD EPYC).", "optB88-vdW relaxation of a crystal (4 atoms): 5 s on 16 vCPUs (AMD EPYC).", "RPBE relaxation of a crystal (4 atoms): 8 s on 16 vCPUs (AMD EPYC)."]}